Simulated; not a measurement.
{"reaction": "RhCl3 + SiCl2 → Rh(SiCl3)Cl2", "what": "Insertion in the gas: SiCl2 inserts into the Rh–Cl bond.", "about": "One reaction of two uncharged molecules in the gas. The first is a precursor for atomic layer or chemical vapour deposition, a fragment of one or the product of its earlier exchanges, and the other a co-reactant, etchant, by-product or radical that it may meet. Such reactions run where doses overlap, and are only analogues of those on a surface. The reaction was listed by rule, so the same pair may react faster in another way, and its molecules may never have been made. Each is taken as a monomer, though some, such as BH3 and many of Al's, dimerise. Formulas show which atoms are joined, and no multiple bonds.", "method": {"program": "PySCF 2.15.1, in Gaussian basis sets with density fitting. Elements beyond Kr have scalar-relativistic core potentials, and lighter ones no relativity.", "search": "The learned potential OrbMol-v2 searched each molecule's shapes, conformers and spins. It sought the path from random guesses with the bonds half made, and by drawing the free molecules together, and followed each saddle down on both sides. Isomers of one complex are taken to interconvert freely.", "structures": "The lowest few forms of each molecule and the lowest path's saddles were relaxed in ωB97X-D3(BJ), in def2-TZVP with def2-SVP on C and H. So were that path's intermediates, and the reactants' complex and the deepest one where the potential binds them by over 34 kJ/mol, in one whole spin. That functional also gave the harmonic vibrations (by finite differences), the dipoles, the Mayer bond orders and the Hirshfeld charges, whose free atoms are spherical, spin-restricted Hartree–Fock ones.", "energies": "Single points on those structures in def2-TZVPD, with no counterpoise correction. ωB97M-V is the main method, and each molecule has the spin that is lowest in it. Open shells are unrestricted, and so is a singlet saddle, pair's complex or molecule with a partly filled d shell, where ωB97X-D3(BJ) finds that lower. Those states were tested for stability only in that functional, from which the others start. The d⁰ molecules of Cr, Ru and Os were tested too, unless a doubt says otherwise, but are taken as open shells only where all four functionals prefer that by 8 kJ/mol or more, since exact exchange favours it. Other singlet molecules are restricted and untested. r²SCAN has no exact exchange, and usually puts barriers too low. Spin–orbit coupling is left out, but for the levels of free O, OH and halogen atoms, which are from separate first-order PBE0 runs in our DFT code.", "CCSD(T)": "On restricted Hartree–Fock orbitals with a frozen core, in def2-TZVPP, plus MP2's change on going to def2-QZVPP. It isn't extrapolated to a complete basis. Transition metals' outer s and p shells, and the d shells of Ga to Br and In to I, are correlated in these valence bases with no counterpoise correction, which overbinds their saddles and complexes (by up to 26 kJ/mol, or 39%, in a few tests in MP2).", "thermal_terms": "Ideal gases at 1 bar, of rigid rotors with unscaled harmonic vibrations, each in one conformer. The entropy of modes under about 100 cm⁻¹ is damped by Grimme's formula. All the methods share these terms.", "rates": "Transition-state theory from the free reactants over each saddle, with Eckart's tunnelling. That is in series with their meeting, as hard spheres 5 Å across, and with the products' parting, by detailed balance with such a meeting (or for a single product, with its falling apart at kT/h). They're forward rates, in the limit of high pressure, with any complex in a steady state. An error of 10 kJ/mol changes one eightfold at 300 °C. The shared entropies' error can be tenfold too, and isn't in the spread."}, "known_errors": ["Against measurements on small molecules, ωB97M-V missed three of our five marks. Its reaction enthalpies are off by 7 kJ/mol on average (8%) in 27 cases with no transition metal, which passed, and by 20 (24%) in 14 with one, which missed. Its 16 rates of abstraction are off threefold on average, which passed. Its 12 other rates are off twentyfold, and their changes between like cases by 106%, which missed. The worst are its only two of transition metals: Ti(NMe2)4 with NH3 is ten million times too slow, for no known reason, and Fe(CO)4 with H2, which changes spin, 20,000 times too fast. Its 20 activation energies are off by 7 kJ/mol (42%), which missed. In that order CCSD(T), which lacks that Ti case, is off by 6%, 16%, elevenfold, eightfold and 21%. Four more cases have no calculated rate. Nearly all the rates are of silanes and germanes, and none is of Mo, W, Ru, Rh or Ir, nor of an exchange between centres, a silylation, an addition to an oxo or a transfer of O.", "In 47 random cases with a rate, most of them small, a separate search from other random starts gave one over ten times higher in 1 (2%), by 300,000 times, and over ten times lower in 2.", "DFT refines only the potential's lowest saddle for a stage, unless that fails. "], "molecules": {"RhCl3": {"spin": "singlet", "other_spins_over_it_kJ_mol": {"triplet": {"ωB97M-V": 8.6, "PW6B95-D3(BJ)": -3.1, "PBE0-D3(BJ)": -10.5, "r²SCAN-D4": -22.6}, "quintet": {"ωB97M-V": 30.4, "PW6B95-D3(BJ)": 22.2, "PBE0-D3(BJ)": 11.1, "r²SCAN-D4": -10.9}}, "reacting_bonds": ["Rh–Cl 2.16 Å, order 1.09"], "charges_e": ["Rh +0.47"], "dipole_D": 2.44, "symmetry_number": 3}, "SiCl2": {"spin": "singlet", "dipole_D": 0.89, "symmetry_number": 2}, "Rh(SiCl3)Cl2": {"spin": "singlet", "other_spins_over_it_kJ_mol": {"triplet": {"ωB97M-V": 6.4, "PW6B95-D3(BJ)": 2.9, "PBE0-D3(BJ)": -2.1, "r²SCAN-D4": -6.6}}, "reacting_bonds": ["Rh–Si 2.22 Å, order 1.08", "Si–Cl 2.01 Å, order 1.27"], "charges_e": ["Rh +0.35", "Si +0.23"], "dipole_D": 2.73, "symmetry_number": 1}}, "the_parted_bond_in_the_product": "Rh–Cl 3.64 Å, order 0.03", "reaction_enthalpy_at_298_K_kJ_mol": {"ωB97M-V": -314.6, "PW6B95-D3(BJ)": -312.7, "PBE0-D3(BJ)": -325.3, "r²SCAN-D4": -322.0, "CCSD(T)": -319.6, "range": "12.6 kJ/mol, 4% of their mean size", "signs": "agree"}, "of_which_zero_point_kJ_mol": 7.1, "reaction_entropy_at_298_K_J_mol_K": -174.5, "ωB97M-V_reaction_free_energy_at_1_bar_kJ_mol": {"100 °C": -248.8, "200 °C": -230.4, "300 °C": -212.2, "400 °C": -194.0}, "paths": [{"whole_spin": "singlet", "tries": 64, "path": "The lowest found. A lower one may exist.", "stages": [{"no_barrier": "On the potential the free reactants can fall together into the product with no barrier. ωB97X-D3(BJ) single points at 23 places on that approach, from +1 to -358 kJ/mol over those molecules in their lowest spins, show none over 4 kJ/mol, though one between two of them wouldn't show, and that functional and basis tend to bind more than ωB97M-V does."}], "lowest_complexes_found": [{"what": "the reactants' complex", "enthalpy_over_the_free_reactants_at_298_K_kJ_mol": {"ωB97M-V": -133.6, "PW6B95-D3(BJ)": -137.1, "PBE0-D3(BJ)": -133.7, "r²SCAN-D4": -131.4, "range": "5.7 kJ/mol, 4% of their mean size", "signs": "agree"}, "entropy_at_298_K_J_mol_K": -185.6, "parting": ["Rh–Cl 2.24 Å, order 0.78"], "forming": ["Rh–Si 2.93 Å, order 0.08", "Si–Cl 2.34 Å, order 0.68"], "other_bonds_between_the_two": ["Rh–Cl 2.47 Å, order 0.45", "Rh–Cl 2.47 Å, order 0.45"], "charge_on_the_first_reactants_atoms_e": -0.08}]}], "rates": {"no_saddle": "The methods enter only by the reaction's free energy, so their agreement says nothing of the rate's error.", "°C": [100, 200, 300, 400], "log10_rate_constant_cm3_per_molecule_and_s": {"hard spheres": [-9.6, -9.5, -9.5, -9.4]}, "ωB97M-V_log10_chance_per_collision": [0.0, 0.0, 0.0, 0.0], "ωB97M-V_limited_at_300_°C_by": "the reactants' meeting, so this is only a ceiling, and the need to line up can make the real rate far lower"}, "doubts": ["A single product has to lose its energy in collisions, so at a reactor's low pressure the rate can be far lower, or the product may fall apart in another way.", "Some of these results are doubtful; see the notes after them."], "notes_on_the_results": {"doubts": ["RhCl3 is lower as a triplet in PW6B95-D3(BJ) (3 kJ/mol) and PBE0-D3(BJ) (10 kJ/mol) and r²SCAN-D4 (23 kJ/mol), but every method's values are for the singlet.", "RhCl3 is lower as a quintet in r²SCAN-D4 (11 kJ/mol), but every method's values are for the singlet.", "Rh(SiCl3)Cl2 is lower as a triplet in PBE0-D3(BJ) (2 kJ/mol) and r²SCAN-D4 (7 kJ/mol), but every method's values are for the singlet."]}, "run_times": ["search over shapes, conformers and spins, with the learned potential OrbMol-v2, 3 runs (3 to 7 atoms): 10 to 47 s each on 4 vCPUs (AMD EPYC).", "ωB97X-D3(BJ) relaxations and vibrations, and single points in four functionals, in PySCF, 2 runs (4 to 7 atoms): 2,170 to 7,352 s each on 16 vCPUs (AMD EPYC).", "ωB97X-D3(BJ) relaxations and vibrations, and single points in four functionals, in PySCF (3 atoms): 74 s on 4 vCPUs (AMD EPYC).", "search for a reaction's path, with the learned potential OrbMol-v2 (7 atoms): 104 s on 16 vCPUs (AMD EPYC).", "ωB97X-D3(BJ) single points along a path, in PySCF (7 atoms): 678 s on 8 vCPUs (AMD EPYC).", "ωB97X-D3(BJ) relaxation of a complex, its vibrations, and single points in four functionals, in PySCF (7 atoms): 614 s on 8 vCPUs (AMD EPYC).", "CCSD(T) in a triple-zeta basis, and MP2 in that and a quadruple-zeta one, in PySCF (4 atoms): 411 s on 8 vCPUs (AMD EPYC).", "CCSD(T) in a triple-zeta basis, and MP2 in that and a quadruple-zeta one, in PySCF (3 atoms): 32 s on 4 vCPUs (AMD EPYC).", "search for forms with a further donor on the metal, with the learned potential OrbMol-v2 (7 atoms): 17 s on 8 vCPUs (AMD EPYC).", "CCSD(T) in a triple-zeta basis, and MP2 in that and a quadruple-zeta one, in PySCF (7 atoms): 1,638 s on 16 vCPUs (AMD EPYC)."]}